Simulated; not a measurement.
{"material": "Fm-3m Al(100) on P2₁2₁2₁ BaGeO₃(001)", "family": "metals on semiconductors and insulators", "design": {"substrate": "BaGeO3", "film": "Al", "fit": 1}, "method": "One abrupt interface between two stoichiometric slabs in vacuum, at 0 K, with the film strained to the substrate. Indices are on the axes of each space group's standard setting. Each crystal was relaxed beforehand in r²SCAN+rVV10 in VASP. The learned potential PET-MAD ranked its faces and endings, and with D3 chose the arrangement, and but for magnetic metals and some other magnets set the film's thinning and inner displacements and each slab's far face, which DFT holds as they are. r²SCAN+rVV10 in our DFT code (PAW, 480 eV, dipole correction) relaxed up to 6 Å on each side of the interface, and the same atoms of each slab alone, for up to three pairs of endings. The values are those of the pair with the highest work of separation less the cost of its two cuts, which is the potential's less what the bare slabs gain in DFT. Band edges are those of the unstrained bulk crystals in HSE06, plus any spin–orbit shift from r²SCAN in VASP, lined up by the atoms' potentials in each slab's middle, and followed to the interface along any field there.", "check_against_measurements": {"summary": "The barriers were compared with published measurements on 249 pairs, whatever face was measured and with a pair's two barriers related by its measured gap, and were 0.45 eV off for electrons and 0.53 for holes (root mean square), with the largest misses on wide gaps. Their differences between two substrates under one metal beat predicting none, though for electrons only narrowly without the gaps of over 5 eV, but those between two metals on one substrate didn't: they were 0.44 eV off against 0.38, though 70% of those measured at 0.2 eV or more had the right sign. The works were compared with those of 62 pairs, mostly from liquid drops on ceramics or glass and then raised by 28% (the median by which the solid metals' calculated surface energies exceed their liquids' measured surface tensions), and were 0.76 J/m² too high on average, most of all on nitrides, SiC and diamond, and their differences were worse than predicting none (1.04 against 0.54 J/m²). The dipole is unchecked. Where two metals' barriers were calculated to differ by 0.65 eV or more, the measured difference was typically a third of that, so a ranking of metals is the calculation's, and may not hold in real contacts. The 25 electron barriers that were calculated at 0.6 eV or less, with 1.5 eV or more for holes, were 0.5 eV too low on average. About a fifth of the library was added after this comparison: most of its magnets, ordered alloys and semimetals, every crystal of over 24 atoms, and those with Pr, Nd or a noble gas. Eleven electron barriers with those metals, seven of them Cr's, were then 0.77 eV off, or 0.43 without Cr on BN, which was 2.2 eV too low. Three more were stopped unfinished.", "properties": {"electron barrier": {"bar": "missed, with an error in a change of substrate of 0.63 eV, against a bar of 0.40 and 1.31 for predicting no change", "least_change_taken_as_resolved": "0.65 eV"}, "hole barrier": {"bar": "missed, with an error in a change of substrate of 0.80 eV, against a bar of 0.40 and 1.71 for predicting no change", "least_change_taken_as_resolved": "0.8 eV"}}, "failed": {"a barrier's change between two metals on one substrate": "an error of 0.44 eV, against a bar of 0.40 and 0.38 for predicting no change", "work of separation": "an error in a change of 1.04 J/m², against a bar of 0.45 and 0.54 for predicting no change"}}, "warnings": ["Nothing tests how far the two crystals would react in time, or whether this interface could be grown. Other faces, endings or oxygen contents can give very different values."], "caution": "Some of these results are doubtful; see the notes after them.", "substrate": {"formula": "BaGeO3", "space_group": "P2_12_12_1", "lattice_lengths_A": [4.594, 5.7, 12.793], "face": "(001)", "cells_in_the_ending": 1, "outer_planes_before_relaxing": "O, Ba at 0.5 Å, GeO at 1.2 Å, O at 1.6 Å", "on_the_relaxed_bare_face": "each element's outermost atom lies at a depth of 0.0 Å for O, 0.4 Å for Ba and 1.1 Å for Ge", "hse06_gap_eV": 5.51, "r2scan_rvv10_gap_without_spin_orbit_coupling_eV": 4.32, "spin_orbit_coupling_included": true, "bare_ionisation_energy_eV": 6.62, "bare_electron_affinity_eV": 1.11}, "film": {"formula": "Al", "space_group": "Fm-3m", "lattice_lengths_A": [3.978, 3.978, 3.978], "face": "(100)", "cells_in_the_ending": 1, "outer_planes_before_relaxing": "Al, Al at 2.0 Å", "note": "The lattice lengths are the unstrained crystal's, and the bare levels the strained film's.", "bare_work_function_eV": 4.32}, "fit": "10 cells of Al(100) on 3 of BaGeO₃(001), with [011] along [010], in 78.6 Å² and 150 atoms; the film is strained by +1.3% and −2.0% in the plane and +0.6% along its normal", "values": {"electron_barrier_eV": 0.63, "hole_barrier_eV": 4.88, "work_of_separation_J_per_m2": 0.79, "shortest_distance_across_A": 1.86, "interface_dipole_eV": 2.58}, "standard_errors": {}, "definitions": {"electron_barrier_eV": "The substrate's conduction edge less the Fermi level.", "hole_barrier_eV": "The Fermi level less the substrate's valence edge.", "work_of_separation_J_per_m2": "The energy to part the interface into two relaxed slabs, with the film still strained.", "shortest_distance_across_A": "The shortest distance between an atom of the substrate and one of the film.", "interface_dipole_eV": "How far joining raises the film's levels against the substrate's, from where a common vacuum level puts them."}, "search": ["the learned potential PET-MAD, with D3's dispersion, relaxed 32 placings, and has a work of separation of 0.92 J/m² for this one", "BaGeO₃ ends, before relaxing and in one cell of its face, in O, Ba at 0.5 Å, GeO at 1.2 Å, O at 1.6 Å"], "other_endings": [], "bonding": "shortest distance across 1.86 Å (Al–O, the film's atom first); contacts within 1.17 times their covalent radii and 0.7 Å of both atoms' shortest: Al–O 3.8 per nm² at 1.86–1.90 Å, Al–Ba 8.9 per nm² at 3.43–3.87 Å", "structure": {"cell_A": [[0.0, 5.7, 0.0], [-13.781, 0.0, 0.0], [0.0, 0.0, 43.2]], "symbols": "O Ba O Ge O O Ge O Ba O O Ba O Ge O O Ge O Ba O O Ba O Ge O O Ge O Ba O O Ba O Ge O O Ge O Ba O O Ba O Ge O O Ge O Ba O O Ba O Ge O O Ge O Ba O O Ba O Ge O O Ge O Ba O O Ba O Ge O O Ge O Ba O O Ba O Ge O O Ge O Ba O Al Al Al Al Al Al Al Al Al Al Al Al Al Al Al Al Al Al Al Al Al Al Al Al Al Al Al Al Al Al Al Al Al Al Al Al Al Al Al Al Al Al Al Al Al Al Al Al Al Al Al Al Al Al Al Al Al Al Al Al", "substrate_atoms": 90, "positions_from_the_learned_potential_A": [[-8.11, 5.24, 6.66], [-5.88, 1.01, 7.07], [-8.11, 2.3, 7.59], [-8.4, 3.98, 7.78], [-5.61, 4.01, 8.12], [-7.91, 4.43, 9.48], [-6.13, 4.56, 9.75], [-5.83, 0.57, 9.83], [-8.19, 1.8, 10.55], [-5.78, 3.5, 11.05], [-8.02, 0.64, 12.92], [-5.63, 4.67, 13.4], [-7.99, 3.45, 14.06], [-7.7, 1.75, 14.2], [-5.92, 1.65, 14.52], [-8.21, 1.2, 15.85], [-5.4, 1.1, 16.16], [-5.69, 5.1, 16.31], [-7.93, 3.88, 16.97], [-5.72, 2.21, 17.44], [-8.09, 4.98, 19.45], [-5.88, 0.98, 19.73], [-8.12, 2.17, 20.54], [-8.39, 3.86, 20.71], [-5.6, 3.94, 21.0], [-7.85, 4.34, 22.39], [-6.08, 4.58, 22.61], [-5.86, 0.58, 22.62], [-8.2, 1.68, 23.34], [-5.57, 3.53, 23.91], [-3.52, 5.24, 6.66], [-1.29, 1.01, 7.07], [-3.52, 2.3, 7.59], [-3.81, 3.98, 7.78], [-1.01, 4.01, 8.12], [-3.31, 4.43, 9.48], [-1.53, 4.56, 9.75], [-1.24, 0.57, 9.83], [-3.6, 1.8, 10.55], [-1.19, 3.5, 11.05], [-3.42, 0.64, 12.92], [-1.04, 4.67, 13.4], [-3.4, 3.45, 14.06], [-3.11, 1.75, 14.2], [-1.32, 1.65, 14.52], [-3.62, 1.2, 15.85], [-0.81, 1.1, 16.16], [-1.1, 5.1, 16.31], [-3.34, 3.88, 16.97], [-1.13, 2.21, 17.44], [-3.51, 5.02, 19.37], [-1.26, 0.97, 19.73], [-3.51, 2.21, 20.47], [-3.83, 3.89, 20.62], [-1.0, 3.88, 21.05], [-3.33, 4.48, 22.26], [-1.57, 4.57, 22.61], [-1.21, 0.54, 22.64], [-3.58, 1.66, 23.21], [-1.38, 3.46, 23.95], [-12.7, 5.24, 6.66], [-10.48, 1.01, 7.07], [-12.71, 2.3, 7.59], [-13.0, 3.98, 7.78], [-10.2, 4.01, 8.12], [-12.5, 4.43, 9.48], [-10.72, 4.56, 9.75], [-10.43, 0.57, 9.83], [-12.78, 1.8, 10.55], [-10.38, 3.5, 11.05], [-12.61, 0.64, 12.92], [-10.23, 4.67, 13.4], [-12.59, 3.45, 14.06], [-12.29, 1.75, 14.2], [-10.51, 1.65, 14.52], [-12.81, 1.2, 15.85], [-10.0, 1.1, 16.16], [-10.29, 5.1, 16.31], [-12.52, 3.88, 16.97], [-10.31, 2.21, 17.44], [-12.7, 4.98, 19.44], [-10.45, 0.97, 19.74], [-12.68, 2.17, 20.54], [-13.01, 3.85, 20.69], [-10.17, 3.95, 21.05], [-12.5, 4.37, 22.36], [-10.73, 4.58, 22.63], [-10.45, 0.57, 22.68], [-12.8, 1.71, 23.34], [-10.37, 3.47, 23.92], [-0.7, 1.9, 36.54], [-2.08, 0.48, 34.5], [-0.7, 1.9, 32.48], [-2.1, 0.47, 30.42], [-0.72, 1.93, 28.45], [-2.06, 0.62, 26.4], [-11.73, 1.9, 36.54], [-13.11, 0.48, 34.5], [-11.73, 1.9, 32.48], [-13.13, 0.48, 30.43], [-11.7, 1.91, 28.53], [-13.09, 0.43, 26.59], [-8.97, 1.9, 36.54], [-10.35, 0.48, 34.5], [-8.97, 1.9, 32.48], [-10.35, 0.47, 30.52], [-9.0, 1.89, 28.54], [-10.35, 0.63, 26.46], [-6.22, 1.9, 36.54], [-7.59, 0.48, 34.5], [-6.21, 1.9, 32.48], [-7.57, 0.48, 30.43], [-6.2, 1.94, 28.45], [-7.59, 0.41, 26.56], [-3.46, 1.9, 36.54], [-4.84, 0.48, 34.5], [-3.46, 1.9, 32.48], [-4.81, 0.47, 30.42], [-3.45, 1.94, 28.39], [-4.87, 0.66, 26.42], [-0.7, 4.75, 36.54], [-2.08, 3.33, 34.5], [-0.7, 4.75, 32.48], [-2.09, 3.34, 30.44], [-0.75, 4.73, 28.41], [-1.77, 3.53, 25.76], [-11.73, 4.75, 36.54], [-13.11, 3.33, 34.5], [-11.73, 4.75, 32.48], [-13.11, 3.34, 30.48], [-11.69, 4.75, 28.49], [-12.96, 3.29, 26.59], [-8.97, 4.75, 36.54], [-10.35, 3.33, 34.5], [-8.97, 4.75, 32.48], [-10.35, 3.33, 30.49], [-9.01, 4.74, 28.48], [-10.37, 3.55, 25.76], [-6.22, 4.75, 36.54], [-7.59, 3.33, 34.5], [-6.21, 4.75, 32.48], [-7.58, 3.34, 30.48], [-6.18, 4.72, 28.41], [-7.78, 3.26, 26.58], [-3.46, 4.75, 36.54], [-4.84, 3.33, 34.5], [-3.46, 4.75, 32.48], [-4.82, 3.34, 30.44], [-3.47, 4.69, 28.22], [-5.23, 3.62, 25.73]], "relaxed_positions_A": [[-8.11, 5.24, 6.66], [-5.88, 1.01, 7.07], [-8.11, 2.3, 7.59], [-8.4, 3.98, 7.78], [-5.61, 4.01, 8.12], [-7.91, 4.43, 9.48], [-6.13, 4.56, 9.75], [-5.83, 0.57, 9.83], [-8.19, 1.8, 10.55], [-5.78, 3.5, 11.05], [-8.02, 0.64, 12.92], [-5.63, 4.67, 13.4], [-7.99, 3.45, 14.06], [-7.7, 1.75, 14.2], [-5.92, 1.65, 14.52], [-8.21, 1.2, 15.85], [-5.4, 1.1, 16.16], [-5.69, 5.1, 16.31], [-7.93, 3.88, 16.97], [-5.72, 2.21, 17.44], [-8.09, 4.97, 19.4], [-5.88, 0.97, 19.78], [-8.12, 2.16, 20.46], [-8.39, 3.85, 20.67], [-5.6, 3.93, 20.96], [-7.85, 4.33, 22.33], [-6.07, 4.56, 22.58], [-5.86, 0.57, 22.54], [-8.19, 1.68, 23.37], [-5.57, 3.51, 23.87], [-3.52, 5.24, 6.66], [-1.29, 1.01, 7.07], [-3.52, 2.3, 7.59], [-3.81, 3.98, 7.78], [-1.01, 4.01, 8.12], [-3.31, 4.43, 9.48], [-1.53, 4.56, 9.75], [-1.24, 0.57, 9.83], [-3.6, 1.8, 10.55], [-1.19, 3.5, 11.05], [-3.42, 0.64, 12.92], [-1.04, 4.67, 13.4], [-3.4, 3.45, 14.06], [-3.11, 1.75, 14.2], [-1.32, 1.65, 14.52], [-3.62, 1.2, 15.85], [-0.81, 1.1, 16.16], [-1.1, 5.1, 16.31], [-3.34, 3.88, 16.97], [-1.13, 2.21, 17.44], [-3.52, 5.0, 19.33], [-1.26, 0.96, 19.78], [-3.51, 2.19, 20.43], [-3.83, 3.88, 20.6], [-1.0, 3.87, 21.02], [-3.32, 4.48, 22.21], [-1.55, 4.55, 22.58], [-1.19, 0.53, 22.56], [-3.58, 1.62, 23.25], [-1.37, 3.44, 23.91], [-12.7, 5.24, 6.66], [-10.48, 1.01, 7.07], [-12.71, 2.3, 7.59], [-13.0, 3.98, 7.78], [-10.2, 4.01, 8.12], [-12.5, 4.43, 9.48], [-10.72, 4.56, 9.75], [-10.43, 0.57, 9.83], [-12.78, 1.8, 10.55], [-10.38, 3.5, 11.05], [-12.61, 0.64, 12.92], [-10.23, 4.67, 13.4], [-12.59, 3.45, 14.06], [-12.29, 1.75, 14.2], [-10.51, 1.65, 14.52], [-12.81, 1.2, 15.85], [-10.0, 1.1, 16.16], [-10.29, 5.1, 16.31], [-12.52, 3.88, 16.97], [-10.31, 2.21, 17.44], [-12.71, 4.97, 19.39], [-10.46, 0.96, 19.8], [-12.69, 2.17, 20.46], [-13.01, 3.85, 20.65], [-10.17, 3.94, 21.02], [-12.49, 4.37, 22.31], [-10.72, 4.58, 22.6], [-10.44, 0.57, 22.59], [-12.79, 1.71, 23.38], [-10.36, 3.48, 23.89], [-0.71, 1.91, 36.55], [-2.09, 0.49, 34.52], [-0.71, 1.91, 32.5], [-2.1, 0.48, 30.47], [-0.73, 1.93, 28.43], [-2.06, 0.64, 26.37], [-11.74, 1.91, 36.55], [-13.11, 0.49, 34.52], [-11.73, 1.91, 32.5], [-13.13, 0.48, 30.48], [-11.71, 1.91, 28.51], [-13.1, 0.43, 26.54], [-8.98, 1.91, 36.55], [-10.36, 0.49, 34.52], [-8.98, 1.91, 32.5], [-10.35, 0.48, 30.54], [-9.0, 1.91, 28.51], [-10.36, 0.68, 26.42], [-6.22, 1.91, 36.55], [-7.6, 0.49, 34.52], [-6.22, 1.91, 32.5], [-7.58, 0.48, 30.48], [-6.2, 1.93, 28.43], [-7.6, 0.42, 26.52], [-3.47, 1.91, 36.55], [-4.85, 0.49, 34.52], [-3.46, 1.91, 32.5], [-4.82, 0.48, 30.46], [-3.46, 1.98, 28.37], [-4.87, 0.69, 26.4], [-0.71, 4.76, 36.55], [-2.09, 3.34, 34.52], [-0.71, 4.76, 32.5], [-2.1, 3.34, 30.47], [-0.76, 4.73, 28.38], [-1.85, 3.56, 25.74], [-11.74, 4.76, 36.55], [-13.11, 3.34, 34.52], [-11.73, 4.76, 32.5], [-13.12, 3.35, 30.51], [-11.7, 4.75, 28.45], [-12.99, 3.29, 26.56], [-8.98, 4.76, 36.55], [-10.36, 3.34, 34.52], [-8.98, 4.76, 32.5], [-10.35, 3.33, 30.52], [-9.01, 4.74, 28.45], [-10.37, 3.62, 25.75], [-6.22, 4.76, 36.55], [-7.6, 3.34, 34.52], [-6.22, 4.76, 32.5], [-7.59, 3.35, 30.51], [-6.18, 4.73, 28.37], [-7.73, 3.27, 26.55], [-3.47, 4.76, 36.55], [-4.85, 3.34, 34.52], [-3.46, 4.76, 32.5], [-4.83, 3.34, 30.47], [-3.47, 4.72, 28.26], [-5.13, 3.67, 25.69]], "largest_force_eV_per_A": 0.026}, "notes_on_the_results": {"known_limit": "Against measurements of liquid metals on crystals with a gap, this method's works of separation did worse than predicting no change. They are those of ideal, clean faces, and can be many times the measured ones, above all on diamond, SiC and nitrides. "}, "run_times": ["structure search with the learned potential PET-MAD and D3 (150 atoms): 247 s on 16 vCPUs (Intel Xeon).", "r²SCAN+rVV10 potentials and edges of a bulk crystal in our DFT code (20 atoms): 19 s on 16 vCPUs (AMD EPYC).", "HSE06 band edges of a bulk crystal in our DFT code (20 atoms): 12 s on 60 vCPUs (AMD EPYC).", "r²SCAN+rVV10 relaxation of a slab in our DFT code, 3 runs (60 to 150 atoms): 41 to 426 s each on 16 vCPUs (AMD EPYC, Intel Xeon).", "r²SCAN+rVV10 single point of a slab in our DFT code, 3 runs (60 to 150 atoms): 35 to 253 s each on 16 vCPUs (AMD EPYC, Intel Xeon)."]}